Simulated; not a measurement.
{"material": "amorphous Si₃₈Sr₃₄La₂₈ oxide", "family": "silicate, aluminate and oxynitride glasses", "design": {"Al": 0, "Mg": 0, "Sr": 34, "La": 28, "Y": 0, "Sc": 0, "Ta": 0, "Ti": 0, "nitrogen": 0}, "nominal_atomic_percent": {"Si": 15.08, "Sr": 13.49, "La": 11.11, "O": 60.32}, "method": "One small cell of this glass, which a learned potential quenched from the melt. r²SCAN in the DFT code relaxed the atoms without spin, in a cell whose volume the potential had set, and HSE06 was run on the result. A gap lies between a cell's highest filled and lowest empty levels at Γ, so tail and defect states count. The formation energy is from the elements' crystals and O₂ and N₂ molecules, with no correction. The quench is many orders of magnitude faster than any real melt's, and the glass has no hydrogen or pores, so a deposited film may be denser or lighter. This composition may crystallise or unmix when it is really melted.", "check_against_measurements": "None of these values has been checked against measurements.", "atoms_in_the_cell": {"La": 8, "O": 47, "Si": 12, "Sr": 11}, "shows_crystalline_order": false, "formation_energy_ev_per_atom": -3.315, "r2scan_gap_ev": 4.481, "hse06_gap_ev": 5.506, "relaxation": {"converged": true, "steps": 6, "energy_change_ev": -0.091, "largest_force_left_ev_per_angstrom": 0.034}, "structure_from_the_learned_potential": {"cubic_cell_side_angstrom": 10.659, "positions_angstrom": {"La": [[9.355, 8.119, 1.21], [8.707, 5.726, 3.972], [2.954, 7.138, 1.013], [5.679, 8.438, 3.554], [7.581, 4.579, 0.174], [10.231, 2.226, 2.282], [3.202, 3.325, 1.533], [2.49, 0.0, 3.202]], "O": [[5.261, 2.548, 6.282], [10.038, 1.283, 4.897], [2.631, 2.149, 6.775], [8.143, 6.837, 10.481], [9.1, 9.475, 6.953], [2.079, 9.532, 10.373], [5.715, 5.43, 9.085], [4.48, 4.035, 3.43], [7.239, 7.604, 7.49], [10.12, 3.019, 6.861], [6.956, 4.548, 2.608], [0.589, 6.527, 0.346], [2.371, 8.185, 3.056], [0.305, 10.64, 1.323], [4.631, 9.219, 1.402], [9.001, 5.508, 6.391], [9.64, 4.976, 1.809], [3.614, 4.674, 6.575], [5.936, 0.918, 1.215], [8.088, 0.731, 2.76], [6.074, 6.048, 4.518], [1.771, 5.254, 2.268], [1.03, 9.433, 4.85], [2.835, 9.675, 7.736], [10.447, 7.502, 3.58], [8.641, 4.224, 8.68], [5.279, 3.675, 0.294], [4.171, 3.182, 8.624], [4.493, 10.417, 9.763], [6.745, 10.116, 8.032], [7.816, 9.969, 0.407], [3.404, 0.98, 1.19], [1.777, 2.234, 3.064], [8.304, 1.968, 0.464], [7.953, 3.074, 5.24], [0.419, 5.228, 7.978], [0.579, 0.924, 9.361], [6.847, 9.436, 5.477], [10.204, 9.252, 9.807], [10.262, 3.806, 4.281], [0.786, 3.647, 0.552], [4.522, 10.593, 4.184], [3.176, 5.035, 10.127], [3.771, 7.872, 9.423], [7.81, 7.951, 2.971], [1.754, 6.807, 5.31], [4.941, 6.379, 2.17]], "Si": [[4.635, 0.045, 0.74], [0.5, 5.143, 1.211], [4.616, 4.407, 9.661], [7.479, 9.122, 6.955], [7.572, 0.693, 1.218], [9.693, 4.518, 7.48], [1.247, 7.901, 4.244], [9.521, 2.754, 5.306], [3.924, 3.131, 6.966], [3.268, 9.402, 9.249], [5.572, 5.238, 3.168], [0.621, 10.324, 10.4]], "Sr": [[9.132, 9.734, 4.396], [2.017, 4.389, 4.638], [4.807, 0.147, 6.648], [9.529, 7.296, 8.424], [6.531, 5.033, 6.785], [8.659, 0.622, 8.993], [6.148, 2.101, 3.962], [2.555, 6.569, 7.578], [0.894, 0.283, 6.793], [6.229, 8.119, 9.706], [1.473, 3.191, 8.92]]}}, "structure_relaxed_by_dft": {"cubic_cell_side_angstrom": 10.659, "positions_angstrom": {"La": [[9.357, 8.119, 1.232], [8.688, 5.742, 3.964], [2.936, 7.15, 1.018], [5.683, 8.446, 3.557], [7.607, 4.563, 0.161], [10.251, 2.219, 2.278], [3.212, 3.354, 1.545], [2.521, 10.639, 3.158]], "O": [[5.272, 2.558, 6.29], [10.001, 1.282, 4.896], [2.663, 2.099, 6.786], [8.153, 6.838, 10.49], [9.087, 9.461, 6.968], [2.075, 9.535, 10.365], [5.711, 5.429, 9.07], [4.496, 4.029, 3.447], [7.275, 7.551, 7.513], [10.146, 3.026, 6.843], [6.951, 4.574, 2.576], [0.601, 6.537, 0.327], [2.304, 8.187, 3.033], [0.311, 0.014, 1.294], [4.565, 9.278, 1.444], [9.088, 5.523, 6.357], [9.637, 5.027, 1.79], [3.566, 4.638, 6.566], [5.928, 0.923, 1.203], [8.07, 0.722, 2.757], [6.1, 6.037, 4.52], [1.76, 5.272, 2.254], [1.037, 9.468, 4.85], [2.834, 9.676, 7.728], [10.41, 7.537, 3.624], [8.646, 4.3, 8.633], [5.304, 3.698, 0.298], [4.173, 3.179, 8.628], [4.49, 10.407, 9.749], [6.734, 10.051, 8.043], [7.795, 9.959, 0.408], [3.388, 1.027, 1.135], [1.783, 2.237, 3.065], [8.306, 1.948, 0.464], [7.941, 3.101, 5.272], [0.466, 5.199, 8.003], [0.565, 0.906, 9.325], [6.831, 9.354, 5.505], [10.196, 9.24, 9.826], [10.236, 3.797, 4.256], [0.761, 3.658, 0.546], [4.523, 10.61, 4.211], [3.185, 5.016, 10.128], [3.763, 7.87, 9.41], [7.794, 7.971, 2.979], [1.748, 6.851, 5.334], [4.893, 6.369, 2.198]], "Si": [[4.615, 0.076, 0.719], [0.499, 5.157, 1.192], [4.628, 4.402, 9.665], [7.48, 9.068, 6.974], [7.562, 0.684, 1.216], [9.742, 4.532, 7.462], [1.219, 7.93, 4.259], [9.51, 2.762, 5.303], [3.924, 3.113, 6.968], [3.263, 9.4, 9.239], [5.573, 5.239, 3.176], [0.616, 10.327, 10.382]], "Sr": [[9.119, 9.713, 4.42], [1.996, 4.425, 4.628], [4.819, 0.157, 6.658], [9.556, 7.275, 8.457], [6.609, 4.998, 6.811], [8.639, 0.553, 9.009], [6.15, 2.101, 3.966], [2.578, 6.546, 7.59], [0.902, 0.312, 6.765], [6.233, 8.1, 9.716], [1.522, 3.167, 8.952]]}}, "run_times": ["a learned potential's quench at 7 K/ps in LAMMPS, 4 melts to a run, 4 runs (396 to 398 atoms): 2,608 to 3,420 s each on 4 vCPUs (AMD EPYC).", "a learned potential's quench of 6 small cells in LAMMPS (78 atoms): 212 s on 4 vCPUs (AMD EPYC).", "r²SCAN relaxation, 6 runs (78 to 83 atoms): 20 to 152 s each on 16 vCPUs (AMD EPYC, Intel Xeon).", "r²SCAN single point, 6 runs (78 to 83 atoms): 9 to 15 s each on 16 vCPUs (AMD EPYC, Intel Xeon).", "HSE06 single point, 6 runs (78 to 83 atoms): 18 to 40 s each on 16 vCPUs (AMD EPYC, Intel Xeon)."]}